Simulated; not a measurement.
{"series": "Adsorption of SiH4 on NHx-ended silicon nitride", "what_changes": "its form and face", "about": "These values are gathered from the members' own records, and the series may have further members that aren't given here. A pair of members is compared in the methods that have both. The methods disagree on it if two put it in opposite orders, each by more than any stated margin, and it's otherwise too close to tell if one is within that margin. Signs are counted likewise. A percentage is null where the mean size is within the margin. Agreement between methods doesn't show that they're right.", "quantities": [{"quantity": "adsorption energy, in eV", "methods_and_checks": ["Plane-wave PAW DFT, with one adsorbate in a periodic slab's cell. A learned potential proposed the poses, r²SCAN+rVV10 relaxed the best, and the other functionals took its lowest structure, which they relaxed again on metals and left as it was elsewhere, so another form may be lower in them. Each value is for the lowest structure found in which the adsorbate stays whole, counted from the clean slab and the free adsorbate, and is negative for binding. A member that reacted in every start, or in effect in its lowest structure, is missing. Reactions weren't searched for and no barrier was calculated, so a member with no remark on a lower product may be only metastable too. Members can also differ in their cell, as each one's coverage shows, and unlike surfaces in their slab's thickness and in how fully they're ended."], "members": [{"member": "β-Si₃N₄(0001) with 6.0 NH₂ and 6.0 NH per nm²", "note": "0.7 per nm²; no bond to the surface; its class is unchecked against measurements", "r²SCAN+rVV10": -0.23, "rev-vdW-DF2": -0.18, "RPBE-D3": -0.23, "HSE06-D3": -0.29, "ωB97M-V": -0.27}, {"member": "β-Si₃N₄(10-10) with 4.5 NH₂ and 4.5 NH per nm²", "note": "0.8 per nm²; no bond to the surface; its class is unchecked against measurements", "r²SCAN+rVV10": -0.29, "rev-vdW-DF2": -0.28, "RPBE-D3": -0.31, "HSE06-D3": -0.39, "ωB97M-V": -0.33}, {"member": "amorphous Si₃N₄ with 4.3 NH₂ and 4.3 NH per nm²", "note": "0.9 per nm²; no bond to the surface; counted from a metastable form of the clean slab; its class is unchecked against measurements", "r²SCAN+rVV10": -0.37, "rev-vdW-DF2": -0.34, "RPBE-D3": -0.39, "HSE06-D3": -0.48, "ωB97M-V": -0.42}], "agreement": {"margin": 0.05, "all methods": {"on_each_member's_sign": {"agree": 3, "disagree": 0}, "on_each_pair's_order": {"agree": 3, "disagree": 0}}, "rev-vdW-DF2 against r²SCAN+rVV10": {"on_each_member's_sign": {"agree": 3, "disagree": 0}, "on_each_pair's_order": {"agree": 3, "disagree": 0}, "mean_difference": 0.03, "mean_absolute_difference_as_percent_of_the_mean_size": 10.1, "mean_absolute_difference_in_changes_between_members_as_percent_of_their_mean_size": 28.6}, "RPBE-D3 against r²SCAN+rVV10": {"on_each_member's_sign": {"agree": 3, "disagree": 0}, "on_each_pair's_order": {"agree": 3, "disagree": 0}, "mean_difference": -0.0133, "mean_absolute_difference_as_percent_of_the_mean_size": 4.5, "mean_absolute_difference_in_changes_between_members_as_percent_of_their_mean_size": 14.3}, "HSE06-D3 against r²SCAN+rVV10": {"on_each_member's_sign": {"agree": 3, "disagree": 0}, "on_each_pair's_order": {"agree": 3, "disagree": 0}, "mean_difference": -0.09, "mean_absolute_difference_as_percent_of_the_mean_size": 30.3, "mean_absolute_difference_in_changes_between_members_as_percent_of_their_mean_size": 35.7}, "ωB97M-V against r²SCAN+rVV10": {"on_each_member's_sign": {"agree": 3, "disagree": 0}, "on_each_pair's_order": {"agree": 3, "disagree": 0}, "mean_difference": -0.0433, "mean_absolute_difference_as_percent_of_the_mean_size": 14.6, "mean_absolute_difference_in_changes_between_members_as_percent_of_their_mean_size": 7.1}}}]}